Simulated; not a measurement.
{"film": "amorphous In–Ga–Zn oxide (In:Ga:Zn = 2:1:1)", "defect": "an oxygen vacancy", "series": "Oxygen vacancies in amorphous In–Ga–Zn oxide (In:Ga:Zn = 2:1:1), from site to site", "method": "Plane-wave PAW DFT in our DFT code, at the one k-point (¼, ¼, ¼) and at the film's own fixed lattice. r²SCAN found the structures, with the middle of a smooth cutoff at 330 eV in the searches and then at 540 eV. HSE06, DD-PBE0 and HISS are single points at those structures, at 510 eV. DD-PBE0 has 1/ε∞ = 0.267 of exact exchange, by the film's calculated ε∞, and HISS is a double range-separated hybrid. An even number of electrons was relaxed without spin, and then tested for a lower magnetic state in r²SCAN, but in the hybrids only at saddles with a narrow gap. \"HSE06, relaxed\" is no single point, but has each structure converged again in HSE06. At each charge DFT relaxed starting structures about the site, and for a full shell that stayed there a learned potential proposed more. The lowest form at the site was taken, which needn't be the lowest in the cell. Where hops were searched, it then settled, step by step, into any lower minimum that it reaches with its electrons kept, either over less than 0.2 eV or, if that minimum is no hop away, by a way no higher than its lowest hop. Values are for the settled form unless they say otherwise. A vacancy lies at that O site of the perfect film which is left over when all O are matched to those by the least movement, so it can move while trapped electrons stay on some of the same metals. An ionised one often settles at another site, and its main level then includes that move. Annealing, which wasn't done, would let an ionised one find lower sites and the glass close up further about it, and so raise its levels. A hop moves an O or H by over 1.5 Å to another site, or changes what an H is bonded to. It keeps any trapped electrons at every minimum and saddle on its way, and in r²SCAN has a barrier back of at least 0.15 eV. Its barrier is r²SCAN's highest saddle over the start, with no zero-point energy or correction for images. Where it has several, those within 0.1 eV of that one were tested too, and some lower ones, as where its prefactor is large. Its rate adds the waiting time over any of them that lengthens the wait by a quarter or more in some method. An untested one may still be the slowest. A rate is along that one way, and counts no time in any minimum but the start. A hop's end may fall further. A single hop may be undone, so these aren't the activation energies of diffusion. Climbing-image nudged elastic bands (NEBs) ran towards the likeliest neighbouring minima. A saddle was sought at each hump, and any that converged was relaxed down both sides, until saddles, or NEBs with no hump, joined the two ends, or a few rounds had run. The lowest hops found are given, with each sort of end in turn. Rates are from harmonic transition-state theory with quantum modes and no thermal expansion, times Skodje and Truhlar's tunnelling factor for a parabolic barrier. A prefactor is one saddle's rate divided by exp(−barrier/kT), so it includes the zero-point energy, which the barrier leaves out. Every method's rate has r²SCAN's prefactor, in which any other mode within 15 cm⁻¹ of zero counts as 15. The modes are the whole cell's, at the lower cutoff. Structures and charges are r²SCAN's. In, Ga and Zn count as bonded to O within 2.65, 2.35 and 2.5 Å, and to H within 2.45, 2.2 and 2.25. A bond to O is broken or made if it passes that by 0.15 Å on both sides. Coordinates are in Å from the O, the vacant site, the H or the middle of two H.", "film's_making": "The film is modelled by 8 cubic, periodic and stoichiometric cells of 171 atoms, with no surface and no hydrogen of their own. A learned potential cooled each from a melt, at 10 K/ps from 1,900 to 700 K, at no pressure. r²SCAN relaxed the cells to zero pressure, though a cube keeps a shear stress of about 1 GPa, and aged them: it put a vacancy (neutral, and +2) or a proton at each O, or a hydride beside each metal atom, relaxed, undid that and relaxed again, and kept any form that was over 0.04 eV lower with no O–O or metal–metal bond. A wider search can still find lower ones. A sputtered or ALD film isn't made so, and its structure may differ.", "known_errors": "At 34 sites r²SCAN's search was repeated with twice the effort and another seed. Of their 50 lowest barriers, 37 stayed within 0.05 eV. The rest moved by a median of 24%, and three several-fold, mostly as the defect began in another form. At the full cutoff and with opposite finite differences, 12 hops' r²SCAN prefactors moved by 0.08 of a decade (root mean square; 20%), but the harmonic approximation itself wasn't tested. Converged again in cells eight times as large, in r²SCAN at the lower cutoff, 61 barriers moved by 0.10 eV (root mean square; 12% of their mean), and most where the defect rearranges the film widely. Nine more had saddles whose filled level lay over r²SCAN's conduction edge or within 0.3 eV of it, and at least four of those ionised. Even with their electrons kept at the defect, the nine fell by 25% on average (17% in HSE06 at those structures), and two by over 75%. At the same structures, 31 r²SCAN barriers differed in VASP by 0.05 eV (root mean square; 6%). Against the RPA at the same structures, 36 barriers of defects with H were on average 12% lower in r²SCAN, and 7 to 8% in HSE06 and DD-PBE0, while HISS's scattered by 12%. For 24 of bare vacancies, the root mean square difference was 5% in HSE06 and DD-PBE0, 10% in r²SCAN and 14% in HISS. ", "lab_check": "We found no measured barrier or rate that is known to be this defect's, so these values are unchecked. Models of films' anneals and transistors' drift that were built on like calculations have missed their tests against measurements.", "cell": {"atoms": "In36 Ga18 Zn18 O99", "side_Å": 13.19, "film's_density_g/cm³": 6.1}, "site": "cell 5, site 146 (InGaZn), an O that was chosen at random, apart from its cell's others", "charges": [{"charge": "+2", "start": {"vacant_O_site_in_the_perfect_film": {"its_metals_(and_how_many_O_each_has)": "Ga at 1.79 Å (4 O), Zn at 1.93 Å (5 O), In at 2.08 Å (6 O)", "Bader_charge_e": -1.3, "electron's_potential_energy_over_the_mean_at_O_eV": 0.4}}, "search": "11 relaxations at neighbouring places, 20 NEBs and 27 saddles", "hops": [{"hop": "the vacancy moves", "saddles_on_the_way": 1, "film's_change": {"furthest_move": "O by 2.82 Å", "move_over_0.5_Å": "3 O and 1 In", "bonds_broken": "2 In–O and 1 Ga–O", "bonds_made": "1 In–O, 1 Ga–O and 1 Zn–O"}, "saddle": {"its_unstable_mode_moves_most": "O", "moving_O's_metals": "In at 2.00 Å (5 O), In at 2.07 Å (5 O)", "atoms_within_3.5_Å_of_the_moving_O_xyz": "O 0.00 0.00 0.00; In -0.15 0.13 -2.00; In -0.49 0.60 1.92; O 2.15 0.34 -1.41; In 1.92 2.07 -0.12; O 0.87 2.24 1.69; Zn 2.57 -1.39 -0.59; O -1.72 -1.08 2.28; O 1.21 -0.34 2.91; O -1.83 -2.67 -0.42; O -1.52 1.71 -2.43; Ga -0.12 -3.37 -0.21", "imaginary_wavenumber_cm⁻¹": 112}, "end": {"metals_about_the_emptied_site": "In3"}, "end_over_the_start_eV": {"r²SCAN": -1.52, "HSE06": -1.64, "DD-PBE0": -1.67, "HISS": -1.85, "HSE06, relaxed": -1.64}, "barrier_eV": {"r²SCAN": 0.33, "HSE06": 0.39, "DD-PBE0": 0.4, "HISS": 0.49, "HSE06, relaxed": 0.39}, "barrier's_range_across_methods": {"eV": 0.17, "percent_of_their_mean": 41}, "zero-point_change_eV": -0.04, "rates": {"100 °C": {"prefactor_THz": 21.0, "log10_of_the_rate_per_second": {"r²SCAN": 8.9, "HSE06": 8.0, "DD-PBE0": 7.9, "HISS": 6.7, "HSE06, relaxed": 8.1}, "range_in_decades": 2.2}, "250 °C": {"prefactor_THz": 18.0, "log10_of_the_rate_per_second": {"r²SCAN": 10.1, "HSE06": 9.5, "DD-PBE0": 9.4, "HISS": 8.5, "HSE06, relaxed": 9.5}, "range_in_decades": 1.6}, "400 °C": {"prefactor_THz": 17.0, "log10_of_the_rate_per_second": {"r²SCAN": 10.8, "HSE06": 10.3, "DD-PBE0": 10.2, "HISS": 9.5, "HSE06, relaxed": 10.3}, "range_in_decades": 1.2}}}, {"hop": "the vacancy moves", "saddles_on_the_way": 1, "film's_change": {"furthest_move": "O by 1.99 Å", "move_over_0.5_Å": "11 O, 2 Ga, 2 In and 1 Zn", "bonds_broken": "3 In–O and 2 Ga–O", "bonds_made": "5 In–O, 2 Ga–O and 2 Zn–O"}, "saddle": {"its_unstable_mode_moves_most": "O", "moving_O's_metals": "Ga at 1.85 Å (4 O), Zn at 1.95 Å (4 O), In at 2.20 Å (5 O)", "atoms_within_3.5_Å_of_the_moving_O_xyz": "O 0.00 0.00 0.00; Ga -1.71 -0.30 0.62; Zn 1.01 1.65 0.22; In 0.08 -1.93 -1.06; O -1.90 -1.87 -0.42; O -1.34 -0.48 2.39; O 2.71 0.96 -0.42; Ga 1.66 -1.86 1.94; O 1.70 1.77 2.17; O 2.12 -2.39 -1.00; O 1.32 0.82 -3.07; O -3.40 0.44 0.50; O 0.52 3.39 -0.47; In 0.02 0.71 3.40; O 0.60 -3.16 1.36", "imaginary_wavenumber_cm⁻¹": 54}, "end": {"metals_about_the_emptied_site": "In2GaZn"}, "end_over_the_start_eV": {"r²SCAN": -1.75, "HSE06": -1.77, "DD-PBE0": -1.78, "HISS": -1.8, "HSE06, relaxed": -1.77}, "barrier_eV": {"r²SCAN": 0.45, "HSE06": 0.46, "DD-PBE0": 0.46, "HISS": 0.45, "HSE06, relaxed": 0.46}, "barrier's_range_across_methods": {"eV": 0.01, "percent_of_their_mean": 1}, "zero-point_change_eV": 0.0, "rates": {"100 °C": {"prefactor_THz": 9.2, "log10_of_the_rate_per_second": {"r²SCAN": 6.8, "HSE06": 6.8, "DD-PBE0": 6.8, "HISS": 6.8, "HSE06, relaxed": 6.8}, "range_in_decades": 0.1}, "250 °C": {"prefactor_THz": 9.9, "log10_of_the_rate_per_second": {"r²SCAN": 8.6, "HSE06": 8.6, "DD-PBE0": 8.6, "HISS": 8.6, "HSE06, relaxed": 8.6}, "range_in_decades": 0.0}, "400 °C": {"prefactor_THz": 10.0, "log10_of_the_rate_per_second": {"r²SCAN": 9.6, "HSE06": 9.6, "DD-PBE0": 9.6, "HISS": 9.6, "HSE06, relaxed": 9.6}, "range_in_decades": 0.0}}}, {"hop": "the vacancy moves", "saddles_on_the_way": 3, "at_the_highest": "a rearrangement on the way", "film's_change": {"furthest_move": "O by 2.51 Å", "move_over_0.5_Å": "1 O and 2 Zn", "bonds_broken": "1 In–O and 2 Zn–O", "bonds_made": "1 In–O and 2 Zn–O"}, "saddle": {"its_unstable_mode_moves_most": "O", "moving_O's_metals": "Ga at 1.76 Å (4 O), In at 2.06 Å (6 O)", "atoms_within_3.5_Å_of_the_moving_O_xyz": "O 0.00 0.00 0.00; Ga 0.25 -1.59 0.71; In -0.08 1.85 -0.90; Zn 2.55 0.26 0.32; O 2.18 -1.85 0.53; O -1.69 0.97 -2.18; O 2.18 2.07 -0.30; O 0.18 -1.71 2.50; O -0.21 -3.04 -0.36; O -0.13 2.94 0.89; In -2.85 -0.44 -1.27", "imaginary_wavenumber_cm⁻¹": 178}, "end": {"metals_about_the_emptied_site": "In2GaZn"}, "end_over_the_start_eV": {"r²SCAN": 0.4, "HSE06": 0.36, "DD-PBE0": 0.35, "HISS": 0.31, "HSE06, relaxed": 0.36}, "barrier_eV": {"r²SCAN": 0.67, "HSE06": 0.7, "DD-PBE0": 0.71, "HISS": 0.77, "HSE06, relaxed": 0.7}, "barrier's_range_across_methods": {"eV": 0.1, "percent_of_their_mean": 14}, "zero-point_change_eV": -0.02, "rates": {"100 °C": {"prefactor_THz": 16.0, "log10_of_the_rate_per_second": {"r²SCAN": 4.1, "HSE06": 3.8, "DD-PBE0": 3.6, "HISS": 2.8, "HSE06, relaxed": 3.7}, "range_in_decades": 1.3}, "250 °C": {"prefactor_THz": 16.0, "log10_of_the_rate_per_second": {"r²SCAN": 6.7, "HSE06": 6.5, "DD-PBE0": 6.4, "HISS": 5.8, "HSE06, relaxed": 6.4}, "range_in_decades": 1.0}, "400 °C": {"prefactor_THz": 16.0, "log10_of_the_rate_per_second": {"r²SCAN": 8.2, "HSE06": 8.0, "DD-PBE0": 7.9, "HISS": 7.4, "HSE06, relaxed": 7.9}, "range_in_decades": 0.7}}}]}, {"charge": "0", "start": {"vacant_O_site_in_the_perfect_film": {"its_metals_(and_how_many_O_each_has)": "Ga at 1.79 Å (4 O), Zn at 1.93 Å (5 O), In at 2.08 Å (6 O)", "Bader_charge_e": -1.3, "electron's_potential_energy_over_the_mean_at_O_eV": 0.4}, "trapped_electrons": {"of_the_highest_filled_level": "Ga with 3 O has 23% (and gains 0.77 e), In with 5 O has 12% (and gains 0.38 e)", "closest_of_those_metals": "Ga–In at 2.87 Å, against 3.51 in the perfect film"}}, "search": "12 relaxations at neighbouring places, 12 NEBs and 16 saddles", "ionising": "It can give electrons to the conduction band. In r²SCAN the lowest such way found has its top 0.40 eV over the start. That is only an upper bound, and has no rate, since the band lies well over its true edge at this k-point. That way is lower than any hop that was found at this charge, so in r²SCAN it would probably ionise first.", "hops": [{"hop": "the vacancy moves", "saddles_on_the_way": 1, "film's_change": {"furthest_move": "O by 3.17 Å", "move_over_0.5_Å": "3 O and 1 In", "bonds_broken": "2 In–O and 2 Ga–O", "bonds_made": "1 Ga–O and 1 Zn–O"}, "saddle": {"its_unstable_mode_moves_most": "O", "moving_O's_metals": "In at 2.02 Å (5 O), In at 2.11 Å (6 O)", "atoms_within_3.5_Å_of_the_moving_O_xyz": "O 0.00 0.00 0.00; In 1.19 1.56 0.48; In -1.89 -0.91 0.21; Ga 0.84 -1.43 1.76; O -0.98 -1.43 2.08; O -1.13 -2.35 -1.23; Ga -1.18 2.17 -1.54; O -0.34 2.97 -0.15; O 2.11 1.86 -1.46; O 0.95 -3.04 0.75; O -3.05 0.37 1.48", "imaginary_wavenumber_cm⁻¹": 306}, "end": {"trapped_electrons": {"of_the_highest_filled_level": "In with 4 O has 20% (and gains 0.62 e), Ga with 3 O has 20% (and gains 0.55 e)", "closest_of_those_metals": "In–Ga at 2.79 Å, against 3.46 in the perfect film"}, "metals_about_the_emptied_site": "In2Ga"}, "end_over_the_start_eV": {"r²SCAN": -0.11, "HSE06": -0.19, "DD-PBE0": -0.19, "HISS": -0.27, "HSE06, relaxed": -0.19}, "barrier_eV": {"r²SCAN": 2.31, "HSE06": 2.57, "DD-PBE0": 2.71, "HISS": 2.98, "HSE06, relaxed": 2.57}, "barrier's_range_across_methods": {"eV": 0.67, "percent_of_their_mean": 26}, "zero-point_change_eV": -0.05, "rates": {"100 °C": {"prefactor_THz": 400.0, "log10_of_the_rate_per_second": {"DD-PBE0": -22.0}}, "250 °C": {"prefactor_THz": 360.0, "log10_of_the_rate_per_second": {"DD-PBE0": -11.5}}, "400 °C": {"prefactor_THz": 340.0, "log10_of_the_rate_per_second": {"DD-PBE0": -5.7}}}, "notes": ["At the saddle, in r²SCAN, HSE06, HISS and relaxed HSE06, the highest filled level lies over the conduction edge or within 0.3 eV of it, so in a larger cell the band may take its electrons.", "At the saddle, in DD-PBE0 and HISS, two electrons are unpaired, though the structure was found without spin.", "At the saddle, the program warns of gap_may_close in DD-PBE0."]}]}], "note_on_the_runs": "A run of rough relaxations has up to four, with the time of all and the steps of the longest.", "run_times": ["rough r²SCAN relaxations of a search, in our DFT code, 6 runs (170 atoms): 310 to 848 s each on 8 vCPUs (AMD EPYC, Intel Xeon).", "rough r²SCAN bands, with their saddles and descents, in our DFT code, 32 runs (170 atoms): 297 to 1,607 s each on 8 vCPUs (AMD EPYC).", "r²SCAN saddle search and single point, in our DFT code, 5 runs (170 atoms): 273 to 660 s each on 8 vCPUs (AMD EPYC, Intel Xeon).", "single points in HSE06, DD-PBE0, HISS, with the search for lower states, in our DFT code, 8 runs (170 atoms): 38 to 229 s each on one H200.", "HSE06 saddle search and single point, in our DFT code, 4 runs (170 atoms): 30 to 34 s each on one H200.", "r²SCAN relaxation and single point, in our DFT code, 4 runs (170 atoms): 241 to 326 s each on 8 vCPUs (AMD EPYC).", "HSE06 relaxation and single point, in our DFT code, 4 runs (170 atoms): 22 to 26 s each on one H200.", "the whole cell's rough r²SCAN force constants, by finite differences, in our DFT code, 6 runs (170 atoms): 165 to 233 s each on one H200."]}